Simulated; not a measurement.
{"formula": "MgV2O2F8", "space_group": "C2/m", "property": "band gap", "method": {"name": "HSE06, without phonons or spin–orbit coupling, but for the values that name the coupling", "program": "dft"}, "notes": ["Coordinates of k are in the reciprocal axes of the conventional cell."], "values": {"band_gap_eV": 5.42, "gap_type": "direct", "valence_top_at": "zone-boundary point k = (0, 0, 0.5)", "conduction_bottom_at": "zone-boundary point k = (0, 0, 0.5)", "least_direct_gap_eV": 5.42, "band_gap_with_spin_orbit_eV": 5.42}, "structure": {"cell": {"a": 8.445, "b": 6.393, "c": 7.465, "beta": 117.15}, "sites": [["Mg", "2a", 0, 0, 0], ["V", "4i", 0.3114, 0, 0.7783], ["O", "4i", 0.2315, 0, 0.5455], ["F", "4i", 0.1139, 0, 0.8197], ["F", "4i", 0.452, 0, 0.138], ["F", "8j", 0.1686, 0.2191, 0.1657]], "relaxed_in": "r²SCAN+rVV10", "starting_structure": "a guess, made by putting other elements into another crystal's structure, and relaxing or resizing it with learned potentials"}, "ground_state": {"method": "r²SCAN+rVV10", "program": "dft", "energy_above_hull_meV_per_atom": 0, "band_gap_eV": 3.77, "magnetic_order": "none"}, "notes_on_the_results": {"notes": ["The conduction bands are as low at Γ, to within 0.01 eV.", "Spin–orbit coupling doesn't change the gap in r²SCAN on this structure, and so is taken not to change HSE06's."], "on_the_method": {"known_error": "In our tests on 35 oxides of early transition metals to which it gave over 4 eV, HSE06's gap was always wider than the measured one, mostly an edge of absorption, by 1.0 eV on average."}}, "run_times": {"this_property": ["HSE06 single point with band energies (13 atoms, 32 k-points, bands at 3 k-points): 13 s on 16 vCPUs (AMD EPYC).", "r²SCAN single point, 2 runs (13 atoms): 11 s (60 k-points) and 21 s (245 k-points) on 4 vCPUs (AMD EPYC).", "r²SCAN single point with band energies (13 atoms, 60 k-points, bands at 122 k-points): 9 s on 16 vCPUs (AMD EPYC).", "r²SCAN single point with band energies (13 atoms, 60 k-points, bands at 64 k-points): 15 s on 4 vCPUs (AMD EPYC).", "r²SCAN+SOC single point with band energies (13 atoms, 60 k-points, with a search for the band edges over many further k-points): 14 s on 16 vCPUs (AMD EPYC).", "Together these used 13 vCPU-minutes.", "Of these, the runs added for a study of the band edges with spin–orbit coupling (methods run: r²SCAN, r²SCAN+SOC) used 9.3 vCPU-minutes.", "A calculation may also rest on runs that weren't added for it."]}}